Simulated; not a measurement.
{"reaction": "MoOF4 + N2H4 → Mo(NH2NH)(OH)F4", "what": "Addition in the gas: the H–NH2NH bond of N2H4 adds across Mo=O, with NH2NH going to Mo.", "about": "One reaction of two uncharged molecules in the gas. The first is a precursor for atomic layer or chemical vapour deposition, a fragment of one or the product of its earlier exchanges, and the other a co-reactant, etchant, by-product or radical that it may meet. Such reactions run where doses overlap, and are only analogues of those on a surface. The reaction was listed by rule, so the same pair may react faster in another way, and its molecules may never have been made. Each is taken as a monomer, though some, such as BH3 and many of Al's, dimerise. Formulas show which atoms are joined, and no multiple bonds.", "method": {"program": "PySCF 2.15.1, in Gaussian basis sets with density fitting. Elements beyond Kr have scalar-relativistic core potentials, and lighter ones no relativity.", "search": "The learned potential OrbMol-v2 searched each molecule's shapes, conformers and spins. It sought the path from random guesses with the bonds half made, and by drawing the free molecules together, and followed each saddle down on both sides. Isomers of one complex are taken to interconvert freely.", "structures": "The lowest few forms of each molecule and the lowest path's saddles were relaxed in ωB97X-D3(BJ), in def2-TZVP with def2-SVP on C and H. So were that path's intermediates, and the reactants' complex and the deepest one where the potential binds them by over 34 kJ/mol, in one whole spin. That functional also gave the harmonic vibrations (by finite differences), the dipoles, the Mayer bond orders and the Hirshfeld charges, whose free atoms are spherical, spin-restricted Hartree–Fock ones.", "energies": "Single points on those structures in def2-TZVPD, with no counterpoise correction. ωB97M-V is the main method, and each molecule has the spin that is lowest in it. Open shells are unrestricted, and so is a singlet saddle, pair's complex or molecule with a partly filled d shell, where ωB97X-D3(BJ) finds that lower. Those states were tested for stability only in that functional, from which the others start. The d⁰ molecules of Cr, Ru and Os were tested too, unless a doubt says otherwise, but are taken as open shells only where all four functionals prefer that by 8 kJ/mol or more, since exact exchange favours it. Other singlet molecules are restricted and untested. r²SCAN has no exact exchange, and usually puts barriers too low. Spin–orbit coupling is left out, but for the levels of free O, OH and halogen atoms, which are from separate first-order PBE0 runs in our DFT code.", "CCSD(T)": "On restricted Hartree–Fock orbitals with a frozen core, in def2-TZVPP, plus MP2's change on going to def2-QZVPP. It isn't extrapolated to a complete basis. Transition metals' outer s and p shells, and the d shells of Ga to Br and In to I, are correlated in these valence bases with no counterpoise correction, which overbinds their saddles and complexes (by up to 26 kJ/mol, or 39%, in a few tests in MP2).", "thermal_terms": "Ideal gases at 1 bar, of rigid rotors with unscaled harmonic vibrations, each in one conformer. The entropy of modes under about 100 cm⁻¹ is damped by Grimme's formula. All the methods share these terms.", "rates": "Transition-state theory from the free reactants over each saddle, with Eckart's tunnelling. That is in series with their meeting, as hard spheres 5 Å across, and with the products' parting, by detailed balance with such a meeting (or for a single product, with its falling apart at kT/h). They're forward rates, in the limit of high pressure, with any complex in a steady state. An error of 10 kJ/mol changes one eightfold at 300 °C. The shared entropies' error can be tenfold too, and isn't in the spread."}, "known_errors": ["Against measurements on small molecules, ωB97M-V missed three of our five marks. Its reaction enthalpies are off by 7 kJ/mol on average (8%) in 27 cases with no transition metal, which passed, and by 20 (24%) in 14 with one, which missed. Its 16 rates of abstraction are off threefold on average, which passed. Its 12 other rates are off twentyfold, and their changes between like cases by 106%, which missed. The worst are its only two of transition metals: Ti(NMe2)4 with NH3 is ten million times too slow, for no known reason, and Fe(CO)4 with H2, which changes spin, 20,000 times too fast. Its 20 activation energies are off by 7 kJ/mol (42%), which missed. In that order CCSD(T), which lacks that Ti case, is off by 6%, 16%, elevenfold, eightfold and 21%. Four more cases have no calculated rate. Nearly all the rates are of silanes and germanes, and none is of Mo, W, Ru, Rh or Ir, nor of an exchange between centres, a silylation, an addition to an oxo or a transfer of O.", "In 47 random cases with a rate, most of them small, a separate search from other random starts gave one over ten times higher in 1 (2%), by 300,000 times, and over ten times lower in 2.", "DFT refines only the potential's lowest saddle for a stage, unless that fails. "], "molecules": {"MoOF4": {"spin": "singlet", "charges_e": ["Mo +1.13"], "dipole_D": 0.24, "symmetry_number": 4}, "N2H4": {"spin": "singlet", "reacting_bonds": ["H–N 1.02 Å, order 0.99"], "dipole_D": 2.04, "symmetry_number": 2}, "Mo(NH2NH)(OH)F4": {"search": "This form is from a further search, which made its ligands change places. It's 7 kJ/mol under the first search's in ωB97M-V, from which the path was sought.", "spin": "singlet", "reacting_bonds": ["Mo–N 2.02 Å, order 0.97; summed over that group's 2 donor atoms, 1.53", "H–O 0.97 Å, order 0.93"], "charges_e": ["Mo +0.97"], "dipole_D": 4.37, "symmetry_number": 1}}, "the_parted_bond_in_the_product": "H–N 4.05 Å, order 0.00", "reaction_enthalpy_at_298_K_kJ_mol": {"ωB97M-V": -10.3, "PW6B95-D3(BJ)": -17.5, "PBE0-D3(BJ)": -14.8, "r²SCAN-D4": -28.8, "CCSD(T)": -6.6, "range": "22.2 kJ/mol, 142% of their mean size", "signs": "agree"}, "of_which_zero_point_kJ_mol": 7.2, "reaction_entropy_at_298_K_J_mol_K": -171.9, "ωB97M-V_reaction_free_energy_at_1_bar_kJ_mol": {"100 °C": 53.8, "200 °C": 70.7, "300 °C": 87.2, "400 °C": 103.4}, "paths": [{"whole_spin": "singlet", "tries": 200, "path": "The lowest found. A lower one may exist.", "stages": [{"saddle_between": "the reactants' complex and the product, by descents in DFT", "imaginary_mode_cm-1": "1602i", "enthalpy_over_the_free_reactants_at_298_K_kJ_mol": {"ωB97M-V": 63.1, "PW6B95-D3(BJ)": 51.0, "PBE0-D3(BJ)": 48.1, "r²SCAN-D4": 31.2, "CCSD(T)": 58.7, "range": "31.9 kJ/mol, 63% of their mean size", "signs": "agree"}, "of_which_zero_point_kJ_mol": -2.2, "entropy_at_298_K_J_mol_K": -182.8, "parting": ["H–N 1.33 Å, order 0.37"], "forming": ["Mo–N 2.15 Å, order 0.69; summed over that group's 2 donor atoms, 1.29", "H–O 1.19 Å, order 0.53"], "charge_on_the_first_reactants_atoms_e": -0.37, "structure_Å": "Mo 0.00 0.00 0.00; F 1.10 -1.33 -0.76; F -1.56 1.03 0.20; F -0.36 0.29 -1.78; F -0.99 -1.49 0.61; O 1.26 1.20 0.27; N -0.04 0.12 2.18; H -0.75 -0.48 2.57; H 0.10 1.00 2.66; N 1.13 -0.51 1.76; H 1.21 -1.48 2.03; H 1.72 0.49 1.11"}], "lowest_complexes_found": [{"what": "the reactants' complex", "enthalpy_over_the_free_reactants_at_298_K_kJ_mol": {"signs": "agree"}, "entropy_at_298_K_J_mol_K": -151.6, "parting": ["H–N 1.02 Å, order 0.98"], "forming": ["Mo–N 2.24 Å, order 0.59; summed over that group's 2 donor atoms, 0.63", "H–O 2.47 Å, order 0.00"], "charge_on_the_first_reactants_atoms_e": -0.28}]}], "rates": {"°C": [100, 200, 300, 400], "log10_rate_constant_cm3_per_molecule_and_s": {"ωB97M-V": [-23.9, -22.2, -21.0, -20.1], "PW6B95-D3(BJ)": [-22.2, -20.9, -19.9, -19.1], "PBE0-D3(BJ)": [-21.8, -20.6, -19.6, -18.9], "r²SCAN-D4": [-19.5, -18.7, -18.1, -17.6], "CCSD(T)": [-23.3, -21.7, -20.6, -19.7], "range": [4.4, 3.5, 2.9, 2.5]}, "ωB97M-V_log10_chance_per_collision": [-14.5, -12.9, -11.7, -10.8], "ωB97M-V_limited_at_300_°C_by": "a saddle", "ωB97M-V_tunnelling_factor_at_the_highest_saddle": [7.6, 3.2, 2.1, 1.7]}, "doubts": ["A single product has to lose its energy in collisions, so at a reactor's low pressure the rate can be far lower, or the product may fall apart in another way."], "run_times": ["search over shapes, conformers and spins, with the learned potential OrbMol-v2, 3 runs (6 to 12 atoms): 16 to 69 s each on 4 vCPUs (AMD EPYC).", "ωB97X-D3(BJ) relaxations and vibrations, and single points in four functionals, in PySCF, 4 runs (6 to 12 atoms): 175 to 1,613 s each on 8 vCPUs (AMD EPYC).", "ωB97X-D3(BJ) relaxations and vibrations, and single points in four functionals, in PySCF (6 atoms): 35 s on 4 vCPUs (AMD EPYC).", "search for a reaction's path, with the learned potential OrbMol-v2, 2 runs (12 atoms): 257 to 340 s each on 16 vCPUs (AMD EPYC, Intel Xeon).", "ωB97X-D3(BJ) saddle search and vibrations, and single points in four functionals, in PySCF (12 atoms): 1,816 s on 8 vCPUs (AMD EPYC).", "ωB97X-D3(BJ) relaxation of a complex, its vibrations, and single points in four functionals, in PySCF (12 atoms): 830 s on 8 vCPUs (AMD EPYC).", "CCSD(T) in a triple-zeta basis, and MP2 in that and a quadruple-zeta one, in PySCF, 2 runs (12 atoms): 2,401 to 3,386 s each on 16 vCPUs (AMD EPYC, Intel Xeon).", "CCSD(T) in a triple-zeta basis, and MP2 in that and a quadruple-zeta one, in PySCF (6 atoms): 485 s on 8 vCPUs (AMD EPYC).", "CCSD(T) in a triple-zeta basis, and MP2 in that and a quadruple-zeta one, in PySCF (6 atoms): 22 s on 4 vCPUs (AMD EPYC).", "search for forms with the ligands in other places, with the learned potential OrbMol-v2 (12 atoms): 38 s on 4 vCPUs (AMD EPYC)."]}